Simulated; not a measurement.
{"formula": "PtP2O6", "space_group": "Pmna", "property": "Bader charges", "method": {"name": "r²SCAN, with Bader's analysis of the density", "program": "our DFT code", "known_error": "In our tests on over 100 crystals, our DFT code's and VASP's mean charges of an element differed by 0.01 e in the median, and by about 0.3 e at most, in perchlorates, where our DFT code's match a calculation with all the electrons."}, "notes": ["Sites are numbered by element in the order of the structure's list, and are given only where an element's atoms differ by 0.05 e or more.", "A Bader charge is not an oxidation state: in a salt it's usually smaller, and in an alloy it also counts how the atoms share the space.", "Our own script averages the atoms' charges, and gives any maximum of the density on a bond between two like atoms of a non-metal or metalloid to those atoms.", "The values leave out spin–orbit coupling.", "The remaining notes are on the crystal's structure and ground state.", "In our tests on compounds of Rh, Ir, Pd, Pt or Au with oxygen or a halogen, the gap in r²SCAN was typically 30 to 50% narrower than HSE06's, which may itself be too wide.", "With spin–orbit coupling a gap in r²SCAN is usually too narrow, so it needn't be nearer the real one than the gap without."], "structure": {"cell": {"a": 12.47, "b": 4.584, "c": 4.286}, "sites": [["Pt", "2a", 0, 0, 0], ["P", "4f", 0.1723, 0.5, 0], ["O", "4g", 0.25, 0.3531, 0.25], ["O", "8i", 0.114, 0.264, 0.8277]], "relaxed_in": "r²SCAN", "starting_structure": "a guess, made by putting other elements into another crystal's structure, and relaxing or resizing it with learned potentials"}, "values": {"mean_charges_e": {"Pt": 1.04, "P": 3.87, "O": -1.46}, "charges_of_unlike_sites_e": {"O1": -1.59, "O2": -1.4}, "mean_basin_volumes_Å3": {"Pt": 23.3, "P": 2.9, "O": 15.5}}, "ground_state": {"method": "r²SCAN", "program": "our DFT code", "energy_above_hull_meV_per_atom": 0, "magnetic_order": "none"}, "run_times": {"this_property": ["Our DFT code, r²SCAN single point with Bader charges (18 atoms, 168 k-points): 43 s on 4 vCPUs (AMD EPYC)."]}}